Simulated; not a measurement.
{"formula": "BiAtCl2", "space_group": "C2/m", "property": "band gap", "method": {"name": "HSE06, without phonons or spin–orbit coupling, but for the values that name the coupling", "program": "dft", "known_error": "In our tests on 56 compounds of Tl, Pb or Bi, HSE06 without spin–orbit coupling missed the measured gap by 0.5 eV on average, and was usually too wide."}, "notes": ["The change that spin–orbit coupling makes to the gap is from HSE06 made self-consistent with it.", "The gap with the coupling is the one to compare with measurement.", "In our tests on 16 gaps under 4 eV, HSE06 with the coupling was 0.2 eV narrower than measured on average, and it can be 1 eV narrower in an ionic crystal.", "Coordinates of k are in the reciprocal axes of the conventional cell.", "The remaining notes are on the crystal's structure and ground state.", "Nearly all the compounds of At from which the hull is built are copies of like elements' compounds, so a missing competing phase is likelier than usual.", "Spin–orbit coupling, left out unless a result names it, is strong in At. In our r²SCAN tests it raised four astatides' formation energies by 0.2 eV per At atom, lowered KAtF₄'s by as much, and narrowed the astatides' gaps by up to 0.9 eV."], "values": {"band_gap_eV": 2.93, "gap_type": "indirect", "valence_top_at": "zone-boundary point k = (0, 1, 0)", "conduction_bottom_at": "zone-boundary point k = (0, 0, 0.5)", "least_direct_gap_eV": 3.0, "least_direct_gap_at": "zone-boundary point k = (0, 0, 0.5)", "band_gap_with_spin_orbit_eV": 1.55, "least_direct_gap_with_spin_orbit_eV": 1.7}, "structure": {"cell": {"a": 6.782, "b": 13.231, "c": 6.483, "beta": 99.52}, "sites": [["Bi", "4g", 0, 0.1639, 0], ["At", "4i", 0.2329, 0, 0.2932], ["Cl", "8j", 0.2097, 0.315, 0.2412]], "relaxed_in": "r²SCAN+rVV10", "starting_structure": "a guess, made by putting other elements into another crystal's structure, with its cell estimated from like compounds, by learned potentials and a fit to DFT's volumes"}, "ground_state": {"method": "r²SCAN+rVV10", "program": "dft", "energy_above_hull_meV_per_atom": 25, "band_gap_eV": 2.55, "band_gap_with_spin_orbit_eV": 1.27, "magnetic_order": "none"}, "run_times": {"this_property": ["HSE06 single point with band energies, 2 runs (8 atoms): 17 s (20 k-points, bands at 1 k-point) and 30 s (36 k-points, bands at 6 k-points) on 16 vCPUs (Intel Xeon).", "HSE06+SOC single point with band energies (8 atoms, 20 k-points, bands at 1 k-point): 4.9 min on 16 vCPUs (Intel Xeon).", "Together these used 91 vCPU-minutes."]}}